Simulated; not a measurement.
{"formula": "Li6AtBr5", "space_group": "C2/m", "property": "Bader charges", "method": {"name": "r²SCAN, with Bader's analysis of the density", "program": "our DFT code", "known_error": "In our tests on over 100 crystals, our DFT code's and VASP's mean charges of an element differed by 0.01 e in the median, and by about 0.3 e at most, in perchlorates, where our DFT code's match a calculation with all the electrons."}, "notes": ["A Bader charge is not an oxidation state: in a salt it's usually smaller, and in an alloy it also counts how the atoms share the space.", "Our own script averages the atoms' charges, and gives any maximum of the density on a bond between two like atoms of a non-metal or metalloid to those atoms.", "The values leave out spin–orbit coupling.", "The remaining notes are on the crystal's structure and ground state.", "Nearly all the compounds of At from which the hull is built are copies of like elements' compounds, so a missing competing phase is likelier than usual.", "Spin–orbit coupling, left out unless a result names it, is strong in At. In our r²SCAN tests it raised four astatides' formation energies by 0.2 eV per At atom, lowered KAtF₄'s by as much, and narrowed the astatides' gaps by up to 0.9 eV.", "The gap in r²SCAN is typically 20 to 30% too narrow, by our tests.", "With spin–orbit coupling a gap in r²SCAN is usually too narrow, so it needn't be nearer the real one than the gap without."], "values": {"mean_charges_e": {"Li": 0.91, "At": -0.85, "Br": -0.93}, "mean_basin_volumes_Å3": {"Li": 4.0, "At": 48.8, "Br": 38.9}}, "structure": {"cell": {"a": 6.895, "b": 11.964, "c": 6.874, "beta": 109.33}, "sites": [["Li", "4i", 0.2732, 0, 0.7443], ["Li", "8j", 0.2368, 0.3219, 0.743], ["At", "2a", 0, 0, 0], ["Br", "2d", 0, 0.5, 0.5], ["Br", "4g", 0, 0.334, 0], ["Br", "4h", 0, 0.1698, 0.5]], "relaxed_in": "r²SCAN", "starting_structure": "a guess, made by putting other elements into another crystal's structure, with its cell estimated from like compounds, by learned potentials and a fit to DFT's volumes"}, "ground_state": {"method": "r²SCAN", "program": "our DFT code", "energy_above_hull_meV_per_atom": 29, "magnetic_order": "none"}, "run_times": {"this_property": ["Our DFT code, r²SCAN single point with Bader charges (12 atoms, 160 k-points): 33 s on 4 vCPUs (Intel Xeon)."]}}